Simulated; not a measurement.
{"reaction": "MoO2Cl2 + N2H4 → MoO(NH2NH)(OH)Cl2", "what": "Addition in the gas: the H–NH2NH bond of N2H4 adds across Mo=O, with NH2NH going to Mo.", "about": "One reaction of two uncharged molecules in the gas. The first is a precursor for atomic layer or chemical vapour deposition, a fragment of one or the product of its earlier exchanges, and the other a co-reactant, etchant, by-product or radical that it may meet. Such reactions run where doses overlap, and are only analogues of those on a surface. The reaction was listed by rule, so the same pair may react faster in another way, and its molecules may never have been made. Each is taken as a monomer, though some, such as BH3 and many of Al's, dimerise. Formulas show which atoms are joined, and no multiple bonds.", "method": {"program": "PySCF 2.15.1, in Gaussian basis sets with density fitting. Elements beyond Kr have scalar-relativistic core potentials, and lighter ones no relativity.", "search": "The learned potential OrbMol-v2 searched each molecule's shapes, conformers and spins. It sought the path from random guesses with the bonds half made, and by drawing the free molecules together, and followed each saddle down on both sides. Isomers of one complex are taken to interconvert freely.", "structures": "The lowest few forms of each molecule and the lowest path's saddles were relaxed in ωB97X-D3(BJ), in def2-TZVP with def2-SVP on C and H. So were that path's intermediates, and the reactants' complex and the deepest one where the potential binds them by over 34 kJ/mol, in one whole spin. That functional also gave the harmonic vibrations (by finite differences), the dipoles, the Mayer bond orders and the Hirshfeld charges, whose free atoms are spherical, spin-restricted Hartree–Fock ones.", "energies": "Single points on those structures in def2-TZVPD, with no counterpoise correction. ωB97M-V is the main method, and each molecule has the spin that is lowest in it. Open shells are unrestricted, and so is a singlet saddle, pair's complex or molecule with a partly filled d shell, where ωB97X-D3(BJ) finds that lower. Those states were tested for stability only in that functional, from which the others start. The d⁰ molecules of Cr, Ru and Os were tested too, unless a doubt says otherwise, but are taken as open shells only where all four functionals prefer that by 8 kJ/mol or more, since exact exchange favours it. Other singlet molecules are restricted and untested. r²SCAN has no exact exchange, and usually puts barriers too low. Spin–orbit coupling is left out, but for the levels of free O, OH and halogen atoms, which are from separate first-order PBE0 runs in our DFT code.", "CCSD(T)": "On restricted Hartree–Fock orbitals with a frozen core, in def2-TZVPP, plus MP2's change on going to def2-QZVPP. It isn't extrapolated to a complete basis. Transition metals' outer s and p shells, and the d shells of Ga to Br and In to I, are correlated in these valence bases with no counterpoise correction, which overbinds their saddles and complexes (by up to 26 kJ/mol, or 39%, in a few tests in MP2).", "thermal_terms": "Ideal gases at 1 bar, of rigid rotors with unscaled harmonic vibrations, each in one conformer. The entropy of modes under about 100 cm⁻¹ is damped by Grimme's formula. All the methods share these terms.", "rates": "Transition-state theory from the free reactants over each saddle, with Eckart's tunnelling. That is in series with their meeting, as hard spheres 5 Å across, and with the products' parting, by detailed balance with such a meeting (or for a single product, with its falling apart at kT/h). They're forward rates, in the limit of high pressure, with any complex in a steady state. An error of 10 kJ/mol changes one eightfold at 300 °C. The shared entropies' error can be tenfold too, and isn't in the spread."}, "known_errors": ["Against measurements on small molecules, ωB97M-V missed three of our five marks. Its reaction enthalpies are off by 7 kJ/mol on average (8%) in 27 cases with no transition metal, which passed, and by 20 (24%) in 14 with one, which missed. Its 16 rates of abstraction are off threefold on average, which passed. Its 12 other rates are off twentyfold, and their changes between like cases by 106%, which missed. The worst are its only two of transition metals: Ti(NMe2)4 with NH3 is ten million times too slow, for no known reason, and Fe(CO)4 with H2, which changes spin, 20,000 times too fast. Its 20 activation energies are off by 7 kJ/mol (42%), which missed. In that order CCSD(T), which lacks that Ti case, is off by 6%, 16%, elevenfold, eightfold and 21%. Four more cases have no calculated rate. Nearly all the rates are of silanes and germanes, and none is of Mo, W, Ru, Rh or Ir, nor of an exchange between centres, a silylation, an addition to an oxo or a transfer of O.", "In 47 random cases with a rate, most of them small, a separate search from other random starts gave one over ten times higher in 1 (2%), by 300,000 times, and over ten times lower in 2.", "DFT refines only the potential's lowest saddle for a stage, unless that fails. "], "molecules": {"MoO2Cl2": {"spin": "singlet", "charges_e": ["Mo +0.89"], "dipole_D": 1.02, "symmetry_number": 2}, "N2H4": {"spin": "singlet", "reacting_bonds": ["H–N 1.02 Å, order 0.99"], "dipole_D": 2.04, "symmetry_number": 2}, "MoO(NH2NH)(OH)Cl2": {"search": "This form is from a further search, which started from a minimum that was met in seeking a path to it. It's 12 kJ/mol under the first search's in ωB97M-V, from which the path was sought.", "spin": "singlet", "reacting_bonds": ["Mo–N 1.98 Å, order 0.99; summed over that group's 2 donor atoms, 1.55", "H–O 0.97 Å, order 0.94"], "charges_e": ["Mo +0.82"], "dipole_D": 7.1, "symmetry_number": 1}}, "the_parted_bond_in_the_product": "H–N 3.75 Å, order 0.00", "reaction_enthalpy_at_298_K_kJ_mol": {"ωB97M-V": -45.0, "PW6B95-D3(BJ)": -45.1, "PBE0-D3(BJ)": -48.3, "r²SCAN-D4": -48.1, "CCSD(T)": -37.4, "range": "10.9 kJ/mol, 24% of their mean size", "signs": "agree"}, "of_which_zero_point_kJ_mol": 6.5, "reaction_entropy_at_298_K_J_mol_K": -177.5, "ωB97M-V_reaction_free_energy_at_1_bar_kJ_mol": {"100 °C": 21.3, "200 °C": 38.9, "300 °C": 56.2, "400 °C": 73.2}, "paths": [{"whole_spin": "singlet", "tries": 200, "path": "The lowest found. A lower one may exist.", "stages": [{"saddle_between": "the reactants' complex and the product, by descents in DFT", "imaginary_mode_cm-1": "1505i", "enthalpy_over_the_free_reactants_at_298_K_kJ_mol": {"ωB97M-V": 62.4, "PW6B95-D3(BJ)": 56.9, "PBE0-D3(BJ)": 49.1, "r²SCAN-D4": 39.7, "CCSD(T)": 63.6, "range": "23.9 kJ/mol, 44% of their mean size", "signs": "agree"}, "of_which_zero_point_kJ_mol": -4.3, "entropy_at_298_K_J_mol_K": -180.0, "parting": ["H–N 1.32 Å, order 0.37"], "forming": ["Mo–N 2.15 Å, order 0.69; summed over that group's 2 donor atoms, 0.98", "H–O 1.17 Å, order 0.54"], "charge_on_the_first_reactants_atoms_e": -0.2, "structure_Å": "Mo 0.00 0.00 0.00; Cl -1.45 1.50 0.86; Cl -0.99 -0.28 -2.12; O -0.54 -1.46 0.54; O 1.51 0.20 0.94; N 1.67 0.39 -1.30; H 2.11 0.32 -0.06; H 1.81 -0.04 -2.21; N 1.05 1.66 -1.36; H 1.69 2.41 -1.13; H 0.55 1.82 -2.23"}], "lowest_complexes_found": [{"what": "the reactants' complex", "enthalpy_over_the_free_reactants_at_298_K_kJ_mol": {"ωB97M-V": -81.9, "PW6B95-D3(BJ)": -78.5, "PBE0-D3(BJ)": -83.2, "r²SCAN-D4": -87.5, "range": "9.0 kJ/mol, 11% of their mean size", "signs": "agree"}, "entropy_at_298_K_J_mol_K": -166.0, "parting": ["H–N 1.02 Å, order 0.98"], "forming": ["Mo–N 2.26 Å, order 0.49; summed over that group's 2 donor atoms, 0.53", "H–O 2.53 Å, order 0.00"], "charge_on_the_first_reactants_atoms_e": -0.28}]}], "rates": {"°C": [100, 200, 300, 400], "log10_rate_constant_cm3_per_molecule_and_s": {"ωB97M-V": [-23.8, -22.1, -20.8, -19.9], "PW6B95-D3(BJ)": [-23.0, -21.5, -20.3, -19.5], "PBE0-D3(BJ)": [-21.9, -20.6, -19.6, -18.9], "r²SCAN-D4": [-20.7, -19.6, -18.8, -18.2], "CCSD(T)": [-23.9, -22.2, -20.9, -20.0], "range": [3.2, 2.6, 2.1, 1.8]}, "ωB97M-V_log10_chance_per_collision": [-14.4, -12.7, -11.6, -10.7], "ωB97M-V_limited_at_300_°C_by": "a saddle", "ωB97M-V_tunnelling_factor_at_the_highest_saddle": [5.9, 2.7, 1.9, 1.6]}, "doubts": ["A single product has to lose its energy in collisions, so at a reactor's low pressure the rate can be far lower, or the product may fall apart in another way."], "run_times": ["search over shapes, conformers and spins, with the learned potential OrbMol-v2, 3 runs (5 to 11 atoms): 16 to 52 s each on 4 vCPUs (AMD EPYC).", "ωB97X-D3(BJ) relaxations and vibrations, and single points in four functionals, in PySCF, 3 runs (5 to 11 atoms): 182 to 2,211 s each on 8 vCPUs (AMD EPYC, Intel Xeon).", "ωB97X-D3(BJ) relaxations and vibrations, and single points in four functionals, in PySCF (6 atoms): 35 s on 4 vCPUs (AMD EPYC).", "search for a reaction's path, with the learned potential OrbMol-v2, 2 runs (11 atoms): 223 to 388 s each on 16 vCPUs (AMD EPYC).", "ωB97X-D3(BJ) saddle search and vibrations, and single points in four functionals, in PySCF (11 atoms): 1,902 s on 8 vCPUs (AMD EPYC).", "ωB97X-D3(BJ) relaxation of a complex, its vibrations, and single points in four functionals, in PySCF (11 atoms): 1,286 s on 8 vCPUs (AMD EPYC).", "CCSD(T) in a triple-zeta basis, and MP2 in that and a quadruple-zeta one, in PySCF, 2 runs (11 atoms): 1,794 to 2,787 s each on 16 vCPUs (AMD EPYC).", "CCSD(T) in a triple-zeta basis, and MP2 in that and a quadruple-zeta one, in PySCF (5 atoms): 304 s on 8 vCPUs (AMD EPYC).", "CCSD(T) in a triple-zeta basis, and MP2 in that and a quadruple-zeta one, in PySCF (6 atoms): 22 s on 4 vCPUs (AMD EPYC)."]}